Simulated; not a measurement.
{"material": "P-62m Pd₂Ge(10-10) on P6₃mc CdS(11-20)", "family": "metals on semiconductors and insulators", "design": {"substrate": "CdS", "film": "Pd2Ge", "fit": 1}, "method": "One abrupt interface between two stoichiometric slabs in vacuum, at 0 K, with the film strained to the substrate. Each crystal was relaxed beforehand in r²SCAN+rVV10 in VASP. The learned potential PET-MAD ranked its faces and endings, and with D3 chose the arrangement, and but for a ferromagnet set the film's thinning and inner displacements and each slab's far face, which DFT holds as they are. r²SCAN+rVV10 in our DFT code (PAW, 480 eV, dipole correction) relaxed up to 6 Å on each side of the interface, and the same atoms of each slab alone, for up to three pairs of endings. The values are those of the pair with the highest work of separation less what its two cuts cost in the potential. Band edges are those of the unstrained bulk crystals in HSE06, plus any spin–orbit shift from r²SCAN in VASP, lined up by the atoms' potentials in each slab's middle, and followed to the interface along any field there.", "check_against_measurements": {"summary": "The barriers were compared with published measurements on 249 pairs, whatever face was measured and with a pair's two barriers related by its measured gap, and were 0.45 eV off for electrons and 0.53 for holes (root mean square), with the largest misses on wide gaps. Their differences between two substrates under one metal beat predicting none, though for electrons only narrowly without the gaps of over 5 eV, but those between two metals on one substrate didn't: they were 0.44 eV off against 0.38, though 70% of those measured at 0.2 eV or more had the right sign. The works were compared with those of 62 pairs, mostly from liquid drops on ceramics or glass and then raised by 28% (the median by which the solid metals' calculated surface energies exceed their liquids' measured surface tensions), and were 0.76 J/m² too high on average, most of all on nitrides, SiC and diamond, and their differences were worse than predicting none (1.04 against 0.54 J/m²). The dipole is unchecked. Where two metals' barriers were calculated to differ by 0.65 eV or more, the measured difference was typically a third of that, so a ranking of metals is the calculation's, and may not hold in real contacts. The 25 electron barriers that were calculated at 0.6 eV or less, with 1.5 eV or more for holes, were 0.5 eV too low on average. About a fifth of the library was added after this comparison: most of its magnets, ordered alloys and semimetals, every crystal of over 24 atoms, and those with Pr, Nd or a noble gas. Eleven electron barriers with those metals, seven of them Cr's, were then 0.77 eV off, or 0.43 without Cr on BN, which was 2.2 eV too low. Three more were stopped unfinished.", "properties": {"electron barrier": {"bar": "missed, with an error in a change of substrate of 0.63 eV, against a bar of 0.40 and 1.31 for predicting no change", "least_change_taken_as_resolved": "0.65 eV"}, "hole barrier": {"bar": "missed, with an error in a change of substrate of 0.80 eV, against a bar of 0.40 and 1.71 for predicting no change", "least_change_taken_as_resolved": "0.8 eV"}}, "failed": {"a barrier's change between two metals on one substrate": "an error of 0.44 eV, against a bar of 0.40 and 0.38 for predicting no change", "work of separation": "an error in a change of 1.04 J/m², against a bar of 0.45 and 0.54 for predicting no change"}}, "known_limit": "Against measurements of liquid metals on crystals with a gap, this method's works of separation did worse than predicting no change. They are those of ideal, clean faces, and can be many times the measured ones, above all on diamond, SiC and nitrides. Where a line on other endings gives only their values, their warnings weren't printed. Such an ending may have a field, charge in its bands, next to no gap or rearranged atoms, as about half of those in a test of junctions did.", "warnings": ["Nothing tests whether the two crystals would react, or whether this interface could be grown. Other faces, endings or oxygen contents can give very different values."], "caution": "Some of these results are doubtful; see the notes after them.", "substrate": {"formula": "CdS", "space_group": "P6_3mc", "lattice_lengths_A": [4.149, 4.149, 6.761], "face": "(11-20)", "cells_in_the_ending": 1, "outer_planes_before_relaxing": "Cd₂S₂, Cd₂S₂ at 2.1 Å", "hse06_gap_eV": 2.19, "spin_orbit_coupling_included": true, "bare_ionisation_energy_eV": 6.67, "bare_electron_affinity_eV": 4.48}, "film": {"formula": "Pd2Ge", "space_group": "P-62m", "lattice_lengths_A": [6.668, 6.668, 3.485], "face": "(10-10)", "cells_in_the_ending": 1, "outer_planes_before_relaxing": "Pd, Ge at 0.3 Å, Pd at 0.7 Å, Pd₂Ge at 2.3 Å", "bare_work_function_eV": 4.68}, "fit": "2 cells of Pd₂Ge(10-10) on 1 of CdS(11-20), with [1-210] along [0001], in 48.6 Å² and 72 atoms; the film is strained by +3.1% and +1.4% in the plane and −2.8% along its normal", "values": {"electron_barrier_eV": 0.12, "hole_barrier_eV": 2.07, "work_of_separation_J_per_m2": 1.09, "shortest_distance_across_A": 2.48, "interface_dipole_eV": 0.08}, "standard_errors": {"work_of_separation_J_per_m2": 0.04, "electron_barrier_eV": 0.28, "hole_barrier_eV": 0.28, "interface_dipole_eV": 0.2, "shortest_distance_across_A": 0.06}, "definitions": {"electron_barrier_eV": "The substrate's conduction edge less the Fermi level.", "hole_barrier_eV": "The Fermi level less the substrate's valence edge.", "work_of_separation_J_per_m2": "The energy to part the interface into two relaxed slabs, with the film still strained.", "shortest_distance_across_A": "The shortest distance between an atom of the substrate and one of the film.", "interface_dipole_eV": "How far joining raises the film's levels against the substrate's, from where a common vacuum level puts them.", "standard_errors": "Rough allowances for tied endings, a field in a slab or charge in r²SCAN's bands. They aren't statistical, and leave out the method's own error."}, "search": ["the learned potential PET-MAD, with D3's dispersion, relaxed 48 placings of 3 pairs of endings, and has a work of separation of 1.19 J/m² for this one", "CdS ends, before relaxing and in one cell of its face, in Cd₂S₂, Cd₂S₂ at 2.1 Å", "Pd₂Ge ends, before relaxing and in one cell of its face, in Pd, Ge at 0.3 Å, Pd at 0.7 Å, Pd₂Ge at 2.3 Å"], "other_endings": ["in the same DFT with Pd₂Ge ending in Pd, Ge at 0.4 Å, Pd at 0.7 Å, Pd at 2.0 Å, which ranks 0.00 J/m² behind: electron barrier 0.53 eV, hole barrier 1.66 eV, dipole −0.33 eV and work of separation 1.18 J/m²", "in the same DFT with Pd₂Ge ending in Pd₂Ge, Pd at 1.5 Å, Ge at 1.9 Å, Pd at 2.3 Å, which ranks 0.15 J/m² behind: electron barrier 0.42 eV, hole barrier 1.77 eV, dipole −0.18 eV and work of separation 1.03 J/m²", "another pair of endings ties with the first, in this ranking or in the potential's alone, so its values could have come first"], "bonding": "shortest distance across 2.48 Å (Pd–S, the film's atom first); contacts within 1.17 times their covalent radii and 0.7 Å of both atoms' shortest: Pd–S 8.2 per nm² at 2.48–2.62 Å, Ge–Cd 2.1 per nm² at 2.67 Å, Pd–Cd 8.2 per nm² at 2.69–2.82 Å", "structure": {"cell_A": [[6.761, 0.0, 0.0], [0.0, 7.187, 0.0], [0.0, 0.0, 43.2]], "symbols": "Cd Cd S S Cd Cd S S Cd Cd S S Cd Cd S S Cd Cd S S Cd Cd S S Cd Cd S S Cd Cd S S Cd Cd S S Pd Ge Pd Pd Pd Ge Pd Ge Pd Pd Ge Pd Pd Pd Ge Pd Ge Pd Pd Ge Pd Pd Pd Ge Pd Ge Pd Pd Ge Pd Pd Pd Ge Pd Ge Pd", "substrate_atoms": 36, "positions_from_the_learned_potential_A": [[6.43, 4.38, 8.1], [3.05, 2.8, 8.11], [4.12, 4.92, 7.49], [0.74, 2.27, 7.49], [6.75, 1.17, 9.61], [3.37, 6.02, 9.61], [4.19, 1.24, 9.71], [0.81, 5.95, 9.71], [6.74, 4.77, 11.8], [3.36, 2.42, 11.8], [4.19, 4.81, 11.73], [0.81, 2.37, 11.73], [0.0, 1.2, 13.83], [3.38, 5.99, 13.83], [4.22, 1.2, 13.83], [0.84, 5.99, 13.83], [0.0, 4.79, 15.9], [3.38, 2.4, 15.9], [4.22, 4.79, 15.9], [0.84, 2.4, 15.9], [0.0, 1.2, 17.98], [3.38, 5.99, 17.98], [4.22, 1.2, 17.98], [0.84, 5.99, 17.98], [6.74, 4.76, 19.99], [3.37, 2.44, 19.99], [4.21, 4.82, 20.09], [0.84, 2.39, 20.06], [0.04, 1.18, 22.13], [3.42, 6.08, 22.11], [4.27, 1.27, 22.05], [0.84, 5.99, 22.04], [0.87, 4.82, 24.22], [3.56, 1.99, 24.31], [3.6, 5.47, 24.64], [0.92, 2.28, 24.24], [1.11, 0.15, 35.71], [2.8, 1.95, 35.55], [5.28, 1.95, 35.27], [3.5, 0.15, 33.76], [1.13, 1.95, 33.62], [6.13, 0.15, 33.82], [5.23, 1.95, 32.29], [2.8, 1.95, 31.87], [0.6, 0.15, 31.47], [4.02, 0.16, 30.44], [6.16, 1.98, 30.04], [1.84, 2.0, 29.61], [0.13, 0.15, 28.22], [4.51, 1.98, 28.25], [2.8, 0.16, 28.23], [1.96, 1.79, 26.6], [6.21, 1.89, 26.34], [4.47, 0.15, 26.11], [1.11, 3.74, 35.71], [2.8, 5.54, 35.55], [5.28, 5.54, 35.27], [3.5, 3.74, 33.76], [1.13, 5.54, 33.62], [6.13, 3.74, 33.82], [5.23, 5.54, 32.29], [2.8, 5.54, 31.87], [0.6, 3.74, 31.47], [4.01, 3.73, 30.44], [6.19, 5.52, 30.04], [1.87, 5.48, 29.59], [0.15, 3.72, 28.04], [4.54, 5.51, 28.28], [2.74, 3.73, 28.02], [2.02, 5.68, 26.59], [6.28, 5.62, 26.43], [4.54, 3.74, 26.1]], "relaxed_positions_A": [[6.43, 4.38, 8.1], [3.05, 2.8, 8.11], [4.12, 4.92, 7.49], [0.74, 2.27, 7.49], [6.75, 1.17, 9.61], [3.37, 6.02, 9.61], [4.19, 1.24, 9.71], [0.81, 5.95, 9.71], [6.74, 4.77, 11.8], [3.36, 2.42, 11.8], [4.19, 4.81, 11.73], [0.81, 2.37, 11.73], [0.0, 1.2, 13.83], [3.38, 5.99, 13.83], [4.22, 1.2, 13.83], [0.84, 5.99, 13.83], [0.0, 4.79, 15.9], [3.38, 2.4, 15.9], [4.22, 4.79, 15.9], [0.84, 2.4, 15.9], [0.0, 1.2, 17.98], [3.38, 5.99, 17.98], [4.22, 1.2, 17.98], [0.84, 5.99, 17.98], [6.75, 4.75, 20.01], [3.37, 2.44, 20.01], [4.22, 4.82, 20.08], [0.85, 2.38, 20.04], [0.06, 1.19, 22.15], [3.42, 6.06, 22.13], [4.29, 1.25, 22.04], [0.85, 6.0, 22.01], [0.83, 4.88, 24.25], [3.6, 2.0, 24.32], [3.64, 5.47, 24.63], [1.0, 2.35, 24.18], [1.08, 0.14, 35.75], [2.78, 1.94, 35.59], [5.25, 1.94, 35.31], [3.47, 0.15, 33.8], [1.1, 1.94, 33.66], [6.11, 0.15, 33.86], [5.21, 1.94, 32.33], [2.77, 1.95, 31.91], [0.57, 0.14, 31.51], [3.92, 0.14, 30.48], [6.15, 1.96, 30.09], [1.82, 1.98, 29.65], [0.12, 0.16, 28.23], [4.52, 1.96, 28.29], [2.79, 0.17, 28.21], [1.92, 1.79, 26.57], [6.21, 1.89, 26.37], [4.5, 0.15, 26.14], [1.08, 3.74, 35.75], [2.78, 5.53, 35.59], [5.25, 5.54, 35.31], [3.47, 3.74, 33.8], [1.1, 5.53, 33.66], [6.11, 3.74, 33.86], [5.21, 5.54, 32.33], [2.77, 5.54, 31.91], [0.57, 3.74, 31.51], [3.94, 3.74, 30.47], [6.17, 5.52, 30.09], [1.85, 5.49, 29.6], [0.13, 3.71, 28.09], [4.54, 5.51, 28.31], [2.74, 3.7, 28.06], [2.07, 5.65, 26.58], [6.3, 5.61, 26.46], [4.57, 3.73, 26.14]], "largest_force_eV_per_A": 0.016}, "notes_on_the_results": {"warnings": ["The Fermi level has reached r²SCAN's own conduction band, whose carriers hold it back, so the barriers are less sure. The edges are read just behind the relaxed atoms."]}, "run_times": ["structure search with the learned potential PET-MAD and D3 (72 atoms): 151 s on 16 vCPUs (AMD EPYC).", "r²SCAN+rVV10 potentials and edges of a bulk crystal in our DFT code (4 atoms): 5 s on 16 vCPUs (Intel Xeon).", "HSE06 band edges of a bulk crystal in our DFT code (4 atoms): 23 s on 16 vCPUs (Intel Xeon).", "r²SCAN+rVV10 relaxation of a slab in our DFT code, 7 runs (36 to 72 atoms): 16 to 651 s each on 16 vCPUs (AMD EPYC, Intel Xeon).", "r²SCAN+rVV10 single point of a slab in our DFT code, 7 runs (36 to 72 atoms): 42 to 253 s each on 16 vCPUs (AMD EPYC, Intel Xeon)."]}